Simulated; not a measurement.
{"formula": "V3Sb2S6", "space_group": "P6_3/mcm", "property": "a calculation that gave no result", "of": {"calculation": "the phonons' Boltzmann equation", "settings": {"functional": "r2SCAN", "temperature": 300, "grain": 100}}, "method": {"name": "the phonons' Boltzmann equation, for the crystal as relaxed in r²SCAN", "program": "dft"}, "notes": ["The remaining notes are on the crystal's structure and ground state.", "Without a U, r²SCAN can turn an insulating sulfide or selenide with moments into a metal, as r²SCAN did GaV₄S₈ in our tests, though most such metals had no gap in HSE06 either."], "caution": "Some of these results are doubtful; see the notes after them.", "structure": {"cell": {"a": 5.562, "c": 16.601}, "sites": [["Sb", "4d", "1/3", "2/3", 0], ["V", "6g", 0.3216, 0, 0.25], ["S", "4e", 0, 0, 0.1594], ["S", "8h", "1/3", "2/3", 0.1648]], "relaxed_in": "r²SCAN", "starting_structure": "a guess, made by putting other elements into a known structure and scaling its cell"}, "ground_state": {"method": "r²SCAN", "program": "dft", "energy_above_hull_meV_per_atom": 72, "magnetic_order": "antiferromagnetic"}, "notes_on_the_results": {"notes": ["Those differ slightly, which adds to the error of any difference between the runs, and can by itself fail a check.", "The conductivity isn't settled, since in 2 of the first 2 pairs of displaced supercells the electrons settled with other magnetic moments than the crystal's at rest. The supercells have other k-points and another smearing than the ground state, which can change a metal's moments too.", "The remaining notes are on the crystal's structure and ground state.", "DFT often gives a metal weak moments that the real one lacks, so this one's may not be real.", "In its magnetic order, a distortion shifts atoms by up to 0.03 Å, which is averaged out in the structure that is given."]}, "run_times": {"this_calculation": ["Drawing of randomly displaced supercells: 2 s on 4 vCPUs (AMD EPYC).", "r²SCAN single point, 3 runs (spin-polarised): from 11 min (132 atoms, 12 k-points) to 88 min (220 atoms, 2×2×2 k-mesh) on 16 vCPUs (Intel Xeon), summing to 2.4 h.", "r²SCAN single point, with its SCF unconverged (132 atoms, 12 k-points, spin-polarised): 5.9 h on 16 vCPUs (Intel Xeon).", "r²SCAN single point (132 atoms, 12 k-points, spin-polarised): 7.1 h on 32 vCPUs (AMD EPYC).", "Together these used 359 vCPU-hours."]}}